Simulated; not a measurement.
{"reaction": "Al(CH3)3 + HOSiH2OSiH2OH → Al(OSiH2OSiH2OH)(CH3)2 + CH4", "site": "HOSiH2OSiH2OH stands for a pair of neighbouring silanols. The surface is silica.", "what": "Exchange. It was sought as a relay, in which the first OH binds to the molecule's centre and gives its H to the second OH, which gives its own to the ligand.", "about": "In area-selective deposition, unwanted growth often starts at a few sites or flaws of the surface that should stay bare. This is one first reaction at such a site, of a precursor, a fragment of one, an inhibitor, a co-reactant or a by-product. The second reactant is a small molecule that stands for one site of a surface, and its other groups only cap the bonds that would go on into the solid. It's free in the gas, so it lacks the solid's stiffness, crowding and neighbouring sites, and a cap that bends round and binds can set a value or a trend. Each molecule is taken as a monomer, though some dimerise, as many of Al's do. The entropies and rates are those of two free molecules, so they don't give a chance of sticking to a surface. The reaction was listed by rule, so the same pair may react faster in another way, and its molecules may never have been made. A complex may be held by a cap, and needn't be the lowest. Formulas show which atoms were joined at the start, and no multiple bonds.", "method": {"program": "PySCF 2.15.1, in Gaussian basis sets with density fitting. Elements beyond Kr have scalar-relativistic core potentials, and lighter ones no relativity.", "search": "The learned potential OrbMol-v2 searched each molecule's shapes, conformers and spins. It sought the path from random guesses with the bonds half made, and by drawing the free molecules together, and followed each saddle down on both sides. Isomers of one complex are taken to interconvert freely.", "structures": "The lowest few forms of each molecule and the lowest path's saddles were relaxed in ωB97X-D3(BJ), in def2-TZVP with def2-SVP on C and H. So were that path's intermediates, and the reactants' complex and the deepest one where the potential binds them by over 34 kJ/mol, in one whole spin. That functional also gave the harmonic vibrations (by finite differences), the dipoles, the Mayer bond orders and the Hirshfeld charges, whose free atoms are spherical, spin-restricted Hartree–Fock ones.", "energies": "Single points on those structures in def2-TZVPD, with no counterpoise correction. ωB97M-V is the main method, and each molecule has the spin that is lowest in it. Open shells are unrestricted, and so is a singlet saddle, pair's complex or molecule with a partly filled d shell, where ωB97X-D3(BJ) finds that lower. Those states were tested for stability only in that functional, from which the others start. The d⁰ molecules of Cr, Ru and Os were tested too, unless a doubt says otherwise, but are taken as open shells only where all four functionals prefer that by 8 kJ/mol or more, since exact exchange favours it. Other singlet molecules are restricted and untested. r²SCAN has no exact exchange, and usually puts barriers too low. Spin–orbit coupling is left out, but for the levels of free O, OH and halogen atoms, which are from separate first-order PBE0 runs in our DFT code.", "CCSD(T)": "On restricted Hartree–Fock orbitals with a frozen core, in def2-TZVPP, plus MP2's change on going to def2-QZVPP. It isn't extrapolated to a complete basis. Transition metals' outer s and p shells, and the d shells of Ga to Br and In to I, are correlated in these valence bases with no counterpoise correction, which overbinds their saddles and complexes (by up to 26 kJ/mol, or 39%, in a few tests in MP2).", "thermal_terms": "Ideal gases at 1 bar, of rigid rotors with unscaled harmonic vibrations, each in one conformer. The entropy of modes under about 100 cm⁻¹ is damped by Grimme's formula. All the methods share these terms."}, "known_errors": ["Against measurements on small molecules, ωB97M-V missed three of our five marks. Its reaction enthalpies are off by 7 kJ/mol on average (8%) in 27 cases with no transition metal, which passed, and by 20 (24%) in 14 with one, which missed. Its 16 rates of abstraction are off threefold on average, which passed. Its 12 other rates are off twentyfold, and their changes between like cases by 106%, which missed. The worst are its only two of transition metals: Ti(NMe2)4 with NH3 is ten million times too slow, for no known reason, and Fe(CO)4 with H2, which changes spin, 20,000 times too fast. Its 20 activation energies are off by 7 kJ/mol (42%), which missed. In that order CCSD(T), which lacks that Ti case, is off by 6%, 16%, elevenfold, eightfold and 21%. Four more cases have no calculated rate. Nearly all the rates are of silanes and germanes, and none is of Mo, W, Ru, Rh or Ir, nor of an exchange between centres, a silylation, an addition to an oxo or a transfer of O.", "In 47 random cases with a rate, most of them small, a separate search from other random starts gave one over ten times higher in 1 (2%), by 300,000 times, and over ten times lower in 2.", "DFT refines only the potential's lowest saddle for a stage, unless that fails. ", "No site's model was checked against a measurement on a surface. So a small difference between two sites may be chance."], "molecules": {"Al(CH3)3": {"spin": "singlet", "reacting_bonds": ["Al–C 1.96 Å, order 1.05"], "dipole_D": 0.01, "symmetry_number": 6}, "HOSiH2OSiH2OH": {"spin": "singlet", "reacting_bonds": ["H–O 0.97 Å, order 0.93", "H–O 0.96 Å, order 0.94"], "dipole_D": 2.44, "symmetry_number": 1}, "Al(OSiH2OSiH2OH)(CH3)2": {"spin": "singlet", "reacting_bonds": ["Al–O 1.75 Å, order 0.94", "H–O 0.97 Å, order 0.90"], "charges_e": ["Al +0.52"], "dipole_D": 3.28, "symmetry_number": 1}, "CH4": {"spin": "singlet", "reacting_bonds": ["H–C 1.10 Å, order 1.00"], "dipole_D": 0.0, "symmetry_number": 12}}, "doubts": ["Some of these results are doubtful; see the notes after them."], "notes_on_the_results": {"doubts": ["In the product the new group has bent back and binds the metal again (Al–O 2.02 Å, order 0.45), which lowers its enthalpy and entropy. A surface may not allow that, unless it's by a neighbouring group of the site itself.", "Its highest saddle lies below the free reactants in electronic energy, where transition-state theory overstates the rate. No barrier was sought on the way into the complex before it."]}, "run_times": ["search over shapes, conformers and spins, with the learned potential OrbMol-v2, 4 runs (5 to 19 atoms): 9 to 100 s each on 4 vCPUs (AMD EPYC, Intel Xeon).", "ωB97X-D3(BJ) relaxations and vibrations, and single points in four functionals, in PySCF, 2 runs (5 to 13 atoms): 15 to 320 s each on 4 vCPUs (AMD EPYC).", "ωB97X-D3(BJ) relaxations and vibrations, and single points in four functionals, in PySCF, 2 runs (11 to 19 atoms): 267 to 1,589 s each on 8 vCPUs (AMD EPYC, Intel Xeon).", "search for a reaction's path, with the learned potential OrbMol-v2, 2 runs (24 atoms): 590 to 773 s each on 16 vCPUs (AMD EPYC, Intel Xeon).", "ωB97X-D3(BJ) saddle search and vibrations, and single points in four functionals, in PySCF (24 atoms): 1,379 s on 16 vCPUs (AMD EPYC).", "ωB97X-D3(BJ) relaxation of a complex, its vibrations, and single points in four functionals, in PySCF (24 atoms): 1,795 s on 16 vCPUs (AMD EPYC).", "CCSD(T) in a triple-zeta basis, and MP2 in that and a quadruple-zeta one, in PySCF, 2 runs (19 to 24 atoms): 2,015 to 6,468 s each on 32 vCPUs (AMD EPYC, Intel Xeon).", "CCSD(T) in a triple-zeta basis, and MP2 in that and a quadruple-zeta one, in PySCF, 2 runs (11 to 13 atoms): 398 to 599 s each on 8 vCPUs (AMD EPYC).", "CCSD(T) in a triple-zeta basis, and MP2 in that and a quadruple-zeta one, in PySCF (5 atoms): 7 s on 4 vCPUs (AMD EPYC)."]}